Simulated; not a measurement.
{"series": "Adsorption of ammonia and the primary amines, RNH2, on Co(0001), with a full layer of H in fcc hollows", "what_changes": "the group R", "about": "These values are gathered from the members' own records, and the series may have further members that aren't given here. A pair of members is compared in the methods that have both. The methods disagree on it if two put it in opposite orders, each by more than any stated margin, and it's otherwise too close to tell if one is within that margin. Signs are counted likewise. A percentage is null where the mean size is within the margin. Agreement between methods doesn't show that they're right.", "quantities": [{"quantity": "adsorption energy, in eV", "methods_and_checks": ["Plane-wave PAW DFT, with one adsorbate in a periodic slab's cell. A learned potential proposed the poses, r²SCAN+rVV10 relaxed the best, and the other functionals took its lowest structure, which they relaxed again on metals and left as it was elsewhere, so another form may be lower in them. Each value is for the lowest structure found in which the adsorbate stays whole, counted from the clean slab and the free adsorbate, and is negative for binding. A member that reacted in every start, or in effect in its lowest structure, is missing. Reactions weren't searched for and no barrier was calculated, so a member with no remark on a lower product may be only metastable too. Members can also differ in their cell, as each one's coverage shows, and unlike surfaces in their slab's thickness and in how fully they're ended."], "members": [{"member": "NH3", "note": "1.2 per nm²; N bonded to the surface's Co at 2.32 Å; its class is unchecked against measurements", "r²SCAN+rVV10": -0.22, "rev-vdW-DF2": -0.15, "vdW-DF2": -0.15, "RPBE": -0.02}, {"member": "BuNH2", "note": "1.2 per nm²; N bonded to the surface's Co at 2.36 Å; its class is unchecked against measurements", "r²SCAN+rVV10": -0.59, "rev-vdW-DF2": -0.5, "vdW-DF2": -0.47}, {"member": "aniline", "note": "1.2 per nm²; no bond to the surface; its class is unchecked against measurements", "r²SCAN+rVV10": -0.71, "rev-vdW-DF2": -0.63, "vdW-DF2": -0.56}], "agreement": {"margin": 0.05, "rev-vdW-DF2 against r²SCAN+rVV10": {"on_each_member's_sign": {"agree": 3, "disagree": 0}, "on_each_pair's_order": {"agree": 3, "disagree": 0}, "mean_difference": 0.08, "mean_absolute_difference_as_percent_of_the_mean_size": 15.8, "mean_absolute_difference_in_changes_between_members_as_percent_of_their_mean_size": 4.1}, "vdW-DF2 against r²SCAN+rVV10": {"on_each_member's_sign": {"agree": 3, "disagree": 0}, "on_each_pair's_order": {"agree": 3, "disagree": 0}, "mean_difference": 0.113, "mean_absolute_difference_as_percent_of_the_mean_size": 22.4, "mean_absolute_difference_in_changes_between_members_as_percent_of_their_mean_size": 16.3}}}]}